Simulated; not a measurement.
{"material": "Fm-3m CoSi₂(111) on Pnma GeS(100)", "family": "metals on semiconductors and insulators", "design": {"substrate": "GeS", "film": "CoSi2", "fit": 1}, "method": "One abrupt interface between two stoichiometric slabs in vacuum, at 0 K, with the film strained to the substrate. Indices are on the axes of each space group's standard setting. Each crystal was relaxed beforehand in r²SCAN+rVV10 in VASP. The learned potential PET-MAD ranked its faces and endings, and with D3 chose the arrangement, and but for magnetic metals and some other magnets set the film's thinning and inner displacements and each slab's far face, which DFT holds as they are. r²SCAN+rVV10 in our DFT code (PAW, 480 eV, dipole correction) relaxed up to 6 Å on each side of the interface, and the same atoms of each slab alone, for up to three pairs of endings. The values are those of the pair with the highest work of separation less the cost of its two cuts, which is the potential's less what the bare slabs gain in DFT. Band edges are those of the unstrained bulk crystals in HSE06, plus any spin–orbit shift from r²SCAN in VASP, lined up by the atoms' potentials in each slab's middle, and followed to the interface along any field there.", "check_against_measurements": {"summary": "The barriers were compared with published measurements on 249 pairs, whatever face was measured and with a pair's two barriers related by its measured gap, and were 0.45 eV off for electrons and 0.53 for holes (root mean square), with the largest misses on wide gaps. Their differences between two substrates under one metal beat predicting none, though for electrons only narrowly without the gaps of over 5 eV, but those between two metals on one substrate didn't: they were 0.44 eV off against 0.38, though 70% of those measured at 0.2 eV or more had the right sign. The works were compared with those of 62 pairs, mostly from liquid drops on ceramics or glass and then raised by 28% (the median by which the solid metals' calculated surface energies exceed their liquids' measured surface tensions), and were 0.76 J/m² too high on average, most of all on nitrides, SiC and diamond, and their differences were worse than predicting none (1.04 against 0.54 J/m²). The dipole is unchecked. Where two metals' barriers were calculated to differ by 0.65 eV or more, the measured difference was typically a third of that, so a ranking of metals is the calculation's, and may not hold in real contacts. The 25 electron barriers that were calculated at 0.6 eV or less, with 1.5 eV or more for holes, were 0.5 eV too low on average. About a fifth of the library was added after this comparison: most of its magnets, ordered alloys and semimetals, every crystal of over 24 atoms, and those with Pr, Nd or a noble gas. Eleven electron barriers with those metals, seven of them Cr's, were then 0.77 eV off, or 0.43 without Cr on BN, which was 2.2 eV too low. Three more were stopped unfinished.", "properties": {"electron barrier": {"bar": "missed, with an error in a change of substrate of 0.63 eV, against a bar of 0.40 and 1.31 for predicting no change", "least_change_taken_as_resolved": "0.65 eV"}, "hole barrier": {"bar": "missed, with an error in a change of substrate of 0.80 eV, against a bar of 0.40 and 1.71 for predicting no change", "least_change_taken_as_resolved": "0.8 eV"}}, "failed": {"a barrier's change between two metals on one substrate": "an error of 0.44 eV, against a bar of 0.40 and 0.38 for predicting no change", "work of separation": "an error in a change of 1.04 J/m², against a bar of 0.45 and 0.54 for predicting no change"}}, "known_limit": "Against measurements of liquid metals on crystals with a gap, this method's works of separation did worse than predicting no change. They are those of ideal, clean faces, and can be many times the measured ones, above all on diamond, SiC and nitrides.", "warnings": ["Nothing tests how far the two crystals would react in time, or whether this interface could be grown. Other faces, endings or oxygen contents can give very different values."], "substrate": {"formula": "GeS", "space_group": "Pnma", "lattice_lengths_A": [10.519, 3.602, 4.409], "face": "(100)", "cells_in_the_ending": 1, "outer_planes_before_relaxing": "GeS, GeS at 2.5 Å", "on_the_relaxed_bare_face": "each element's outermost atom lies at a depth of 0.0 Å for Ge and 0.3 Å for S", "hse06_gap_eV": 1.69, "r2scan_rvv10_gap_without_spin_orbit_coupling_eV": 1.3, "spin_orbit_coupling_included": true, "bare_ionisation_energy_eV": 5.16, "bare_electron_affinity_eV": 3.47}, "film": {"formula": "CoSi2", "space_group": "Fm-3m", "lattice_lengths_A": [5.308, 5.308, 5.308], "face": "(111)", "cells_in_the_ending": 1, "outer_planes_before_relaxing": "Si, Co at 0.8 Å, Si at 1.5 Å", "on_the_relaxed_bare_face": "each element's outermost atom lies at a depth of 0.0 Å for Si and 0.7 Å for Co", "note": "The lattice lengths are the unstrained crystal's, and the bare levels the strained film's.", "bare_work_function_eV": 5.22}, "fit": "4 cells of CoSi₂(111) on 3 of GeS(100), with [10-1] along [010], in 47.6 Å² and 108 atoms; the film is strained by +1.7% and −4.0% in the plane and +1.4% along its normal", "values": {"electron_barrier_eV": 1.05, "hole_barrier_eV": 0.64, "work_of_separation_J_per_m2": 0.7, "shortest_distance_across_A": 2.38, "interface_dipole_eV": 0.7}, "standard_errors": {}, "definitions": {"electron_barrier_eV": "The substrate's conduction edge less the Fermi level.", "hole_barrier_eV": "The Fermi level less the substrate's valence edge.", "work_of_separation_J_per_m2": "The energy to part the interface into two relaxed slabs, with the film still strained.", "shortest_distance_across_A": "The shortest distance between an atom of the substrate and one of the film.", "interface_dipole_eV": "How far joining raises the film's levels against the substrate's, from where a common vacuum level puts them."}, "search": ["the learned potential PET-MAD, with D3's dispersion, relaxed 32 placings, and has a work of separation of 0.63 J/m² for this one", "GeS ends, before relaxing and in one cell of its face, in GeS, GeS at 2.5 Å", "CoSi₂ ends, before relaxing and in one cell of its face, in Si, Co at 0.8 Å, Si at 1.5 Å"], "other_endings": [], "bonding": "shortest distance across 2.38 Å (Co–Ge, the film's atom first); contacts within 1.17 times their covalent radii and 0.7 Å of both atoms' shortest: Co–Ge 4.2 per nm² at 2.38–2.75 Å, Si–S 2.1 per nm² at 2.48 Å, Si–Ge 6.3 per nm² at 2.50–2.64 Å", "structure": {"cell_A": [[3.602, 0.0, 0.0], [0.0, 13.228, 0.0], [0.0, 0.0, 50.4]], "symbols": "Ge S S Ge Ge S S Ge Ge S S Ge Ge S S Ge Ge S S Ge Ge S S Ge Ge S S Ge Ge S S Ge Ge S S Ge Ge S S Ge Ge S S Ge Ge S S Ge Ge S S Ge Ge S S Ge Ge S S Ge Si Co Si Si Co Si Si Co Si Si Co Si Si Co Si Si Co Si Si Co Si Si Co Si Si Co Si Si Co Si Si Co Si Si Co Si Si Co Si Si Co Si Si Co Si Si Co Si", "substrate_atoms": 60, "positions_from_the_learned_potential_A": [[2.7, 2.65, 6.78], [0.9, 4.25, 7.1], [2.7, 2.06, 9.13], [0.9, 0.46, 9.43], [2.7, 3.83, 12.15], [0.9, 2.24, 12.44], [2.7, 0.03, 14.51], [0.9, 1.63, 14.81], [2.7, 2.78, 17.41], [0.9, 4.38, 17.7], [2.7, 2.17, 19.77], [0.9, 0.58, 20.07], [2.7, 3.83, 22.67], [0.9, 2.24, 22.96], [2.7, 0.03, 25.03], [0.9, 1.63, 25.33], [2.7, 2.84, 27.92], [0.9, 4.32, 28.32], [2.7, 2.1, 30.41], [0.9, 0.7, 30.96], [2.7, 7.06, 6.78], [0.9, 8.66, 7.1], [2.7, 6.47, 9.13], [0.9, 4.87, 9.43], [2.7, 8.24, 12.15], [0.9, 6.64, 12.44], [2.7, 4.44, 14.51], [0.9, 6.03, 14.81], [2.7, 7.19, 17.41], [0.9, 8.79, 17.7], [2.7, 6.58, 19.77], [0.9, 4.99, 20.07], [2.7, 8.24, 22.67], [0.9, 6.64, 22.96], [2.7, 4.44, 25.03], [0.9, 6.03, 25.33], [2.71, 7.17, 27.96], [0.91, 8.85, 28.19], [2.7, 7.03, 30.34], [0.9, 5.47, 31.29], [2.7, 11.46, 6.78], [0.9, 13.07, 7.1], [2.7, 10.87, 9.13], [0.9, 9.28, 9.43], [2.7, 12.65, 12.15], [0.9, 11.05, 12.44], [2.7, 8.85, 14.51], [0.9, 10.44, 14.81], [2.7, 11.6, 17.41], [0.9, 13.2, 17.7], [2.7, 10.99, 19.77], [0.9, 9.4, 20.07], [2.7, 12.65, 22.67], [0.9, 11.05, 22.96], [2.7, 8.85, 25.03], [0.9, 10.44, 25.33], [2.7, 11.53, 28.25], [0.9, 13.05, 28.7], [2.72, 10.76, 30.57], [0.94, 9.02, 30.61], [0.9, 4.51, 43.62], [0.9, 6.67, 42.97], [2.7, 5.53, 42.16], [0.9, 6.69, 40.67], [2.7, 5.54, 39.86], [0.9, 4.38, 39.06], [2.7, 5.54, 37.59], [0.9, 4.38, 36.84], [0.9, 6.53, 36.02], [0.9, 4.38, 34.61], [0.9, 6.5, 33.7], [2.7, 5.31, 33.16], [2.7, 1.2, 43.62], [2.7, 3.36, 42.97], [0.9, 2.22, 42.16], [2.7, 3.38, 40.67], [0.9, 2.23, 39.86], [2.7, 1.07, 39.06], [0.9, 2.18, 37.56], [2.7, 1.02, 36.66], [2.7, 3.24, 36.09], [2.7, 0.94, 34.35], [2.7, 3.2, 33.88], [0.9, 2.19, 33.19], [0.9, 11.12, 43.62], [0.9, 0.05, 42.97], [2.7, 12.14, 42.16], [0.9, 0.07, 40.67], [2.7, 12.15, 39.86], [0.9, 10.99, 39.06], [2.7, 12.13, 37.57], [0.9, 11.02, 36.7], [0.9, 13.12, 35.88], [0.9, 11.03, 34.38], [0.9, 13.13, 33.19], [2.7, 11.84, 32.77], [2.7, 7.82, 43.62], [2.7, 9.97, 42.97], [0.9, 8.84, 42.16], [2.7, 9.99, 40.67], [0.9, 8.84, 39.86], [2.7, 7.69, 39.06], [0.9, 8.86, 37.56], [2.7, 7.68, 36.78], [2.7, 9.84, 36.0], [2.7, 7.63, 34.5], [2.7, 9.82, 33.78], [0.9, 8.66, 33.1]], "relaxed_positions_A": [[2.7, 2.65, 6.78], [0.9, 4.25, 7.1], [2.7, 2.06, 9.13], [0.9, 0.46, 9.43], [2.7, 3.83, 12.15], [0.9, 2.24, 12.44], [2.7, 0.03, 14.51], [0.9, 1.63, 14.81], [2.7, 2.78, 17.41], [0.9, 4.38, 17.7], [2.7, 2.17, 19.77], [0.9, 0.58, 20.07], [2.7, 3.83, 22.67], [0.9, 2.24, 22.96], [2.7, 0.03, 25.03], [0.9, 1.63, 25.33], [2.7, 2.9, 27.83], [0.9, 4.37, 28.26], [2.7, 2.1, 30.33], [0.9, 0.69, 30.91], [2.7, 7.06, 6.78], [0.9, 8.66, 7.1], [2.7, 6.47, 9.13], [0.9, 4.87, 9.43], [2.7, 8.24, 12.15], [0.9, 6.64, 12.44], [2.7, 4.44, 14.51], [0.9, 6.03, 14.81], [2.7, 7.19, 17.41], [0.9, 8.79, 17.7], [2.7, 6.58, 19.77], [0.9, 4.99, 20.07], [2.7, 8.24, 22.67], [0.9, 6.64, 22.96], [2.7, 4.44, 25.03], [0.9, 6.03, 25.33], [2.7, 7.15, 27.98], [0.9, 8.82, 28.22], [2.69, 6.96, 30.37], [0.91, 5.34, 31.23], [2.7, 11.46, 6.78], [0.9, 13.07, 7.1], [2.7, 10.87, 9.13], [0.9, 9.28, 9.43], [2.7, 12.65, 12.15], [0.9, 11.05, 12.44], [2.7, 8.85, 14.51], [0.9, 10.44, 14.81], [2.7, 11.6, 17.41], [0.9, 13.2, 17.7], [2.7, 10.99, 19.77], [0.9, 9.4, 20.07], [2.7, 12.65, 22.67], [0.9, 11.05, 22.96], [2.7, 8.85, 25.03], [0.9, 10.44, 25.33], [2.7, 11.51, 28.19], [0.9, 13.04, 28.69], [2.72, 10.76, 30.52], [0.95, 9.05, 30.61], [0.9, 4.52, 43.61], [0.9, 6.68, 42.97], [2.7, 5.54, 42.16], [0.9, 6.7, 40.66], [2.7, 5.54, 39.86], [0.9, 4.39, 39.05], [2.7, 5.53, 37.57], [0.9, 4.36, 36.81], [0.9, 6.54, 36.01], [0.9, 4.4, 34.58], [0.9, 6.54, 33.71], [2.7, 5.39, 33.16], [2.7, 1.21, 43.61], [2.7, 3.37, 42.97], [0.9, 2.23, 42.16], [2.7, 3.39, 40.66], [0.9, 2.24, 39.86], [2.7, 1.08, 39.05], [0.9, 2.17, 37.55], [2.7, 1.02, 36.65], [2.7, 3.22, 36.04], [2.7, 0.99, 34.34], [2.7, 3.25, 33.78], [0.9, 2.21, 33.16], [0.9, 11.13, 43.61], [0.9, 0.06, 42.97], [2.7, 12.15, 42.16], [0.9, 0.08, 40.66], [2.7, 12.16, 39.86], [0.9, 11.0, 39.05], [2.7, 12.15, 37.56], [0.9, 11.03, 36.7], [0.9, 13.14, 35.87], [0.9, 11.06, 34.36], [0.9, 13.17, 33.17], [2.7, 11.85, 32.75], [2.7, 7.82, 43.61], [2.7, 9.98, 42.97], [0.9, 8.84, 42.16], [2.7, 10.0, 40.66], [0.9, 8.85, 39.86], [2.7, 7.69, 39.05], [0.9, 8.86, 37.55], [2.7, 7.69, 36.78], [2.7, 9.84, 36.0], [2.7, 7.69, 34.49], [2.7, 9.85, 33.76], [0.9, 8.69, 33.08]], "largest_force_eV_per_A": 0.03}, "run_times": ["structure search with the learned potential PET-MAD and D3 (108 atoms): 163 s on 16 vCPUs (Intel Xeon).", "r²SCAN+rVV10 potentials and edges of a bulk crystal in our DFT code (8 atoms): 6 s on 16 vCPUs (Intel Xeon).", "HSE06 band edges of a bulk crystal in our DFT code (8 atoms): 6 s on 16 vCPUs (AMD EPYC).", "r²SCAN+rVV10 relaxation of a slab in our DFT code, 3 runs (48 to 108 atoms): 67 to 430 s each on 16 vCPUs (AMD EPYC).", "r²SCAN+rVV10 single point of a slab in our DFT code, 3 runs (48 to 108 atoms): 75 to 290 s each on 16 vCPUs (AMD EPYC, Intel Xeon)."]}